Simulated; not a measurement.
{"solid": "W2N", "about": "A crystal that was tested as a rival to conductors in their atomic layer deposition. It may be unstable, or no solid at these temperatures. It was relaxed from a database's structure, with no shaking. No other forms were searched, so this needn't be the lowest or the usual one.", "method": "Plane-wave PAW DFT, with no Hubbard U or spin–orbit coupling. rev-vdW-DF2 made the structures, and the other functionals are single points on those. Each energy had a search for lower electronic states, and is extrapolated to no smearing. optB88-vdW is close kin to rev-vdW-DF2, so their agreement shows little, and RPBE has no dispersion, which leaves layered and molecular crystals strained or unbound. Every functional's thermal terms come from rev-vdW-DF2's harmonic phonons (by phonopy), at a fixed volume, with no electronic, magnetic or configurational entropy. Melting, sublimation and other changes of phase are ignored.", "lab_check": "This sort of solid hasn't been checked against measurements here.", "formation_in_eV_an_atom": {"from": "solid W and N₂ as an ideal gas at 1 bar", "static_energy": {"rev-vdW-DF2": -0.268, "r²SCAN+rVV10": -0.259, "optB88-vdW": -0.27, "RPBE": -0.031}, "agreement_on_that": "The methods agree on the sign, and range over 0.24 eV an atom, or 115% of their mean.", "enthalpy_at_298_K": {"rev-vdW-DF2": -0.27, "r²SCAN+rVV10": -0.261, "optB88-vdW": -0.272, "RPBE": -0.033}, "free_energy_at_200_°C": {"rev-vdW-DF2": -0.132, "r²SCAN+rVV10": -0.123, "optB88-vdW": -0.134, "RPBE": 0.105}, "free_energy_at_300_°C": {"rev-vdW-DF2": -0.103, "r²SCAN+rVV10": -0.094, "optB88-vdW": -0.105, "RPBE": 0.134}, "free_energy_at_400_°C": {"rev-vdW-DF2": -0.075, "r²SCAN+rVV10": -0.066, "optB88-vdW": -0.077, "RPBE": 0.162}}, "in_rev-vdW-DF2": {"space_group": "R-3m (166)", "begun_in": "P1", "volume_in_Å³_an_atom": 12.17, "shortest_distances_in_Å": {"N–N": 2.868, "N–W": 2.165, "W–W": 2.818}, "structure": {"cell": {"a_Å": 2.868, "b_Å": 2.868, "c_Å": 15.729, "alpha": 100.503, "beta": 79.497, "gamma": 119.993}, "fractional_positions": "W 0.0430 0.7717 0.0741; W 0.4755 0.3394 0.9259; W 0.9193 0.8954 0.2598; W 0.5992 0.2157 0.7402; W 0.1531 0.6617 0.4093; W 0.3654 0.4494 0.5907; N 0.7593 0.0556 0.5000; N 0.3138 0.5009 0.1680; N 0.2047 0.6102 0.8320"}, "phonons": {"atoms_in_the_supercell": 81, "highest_in_cm⁻¹_with_no_LO–TO_splitting": 602, "zero_point_energy_in_eV_an_atom": 0.05, "entropy_at_298_K_in_J/K_a_mole_of_formula_units": 77.4}}, "run_times": ["rev-vdW-DF2 relaxation of a crystal (9 atoms): 49 s on 16 vCPUs (AMD EPYC).", "rev-vdW-DF2 single point, with a search for lower electronic states (9 atoms): 62 s on 16 vCPUs (AMD EPYC).", "r²SCAN+rVV10 single point, with a search for lower electronic states (9 atoms): 82 s on 16 vCPUs (AMD EPYC).", "optB88-vdW single point, with a search for lower electronic states (9 atoms): 66 s on 16 vCPUs (AMD EPYC).", "RPBE single point, with a search for lower electronic states (9 atoms): 40 s on 16 vCPUs (AMD EPYC).", "rev-vdW-DF2 forces for phonopy's finite displacements, in the DFT code (81 atoms): 489 s on 16 vCPUs (AMD EPYC)."]}